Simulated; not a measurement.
{"formula": "BaAu3Ga", "space_group": "I4mm", "property": "orbital make-up of the electronic states", "method": {"name": "r²SCAN, with Löwdin's projections of the states", "program": "our DFT code", "known_error": "In our tests on 61 crystals, our DFT code and VASP agreed within 0.05 eV on a centre and 1 point on a share nine times in ten, but another choice of orbitals often changes a share by 10 to 60% of itself, and typically moves a centre by 0.1 eV, or by 0.3 for an early metal's d and 0.7 for a metal's p."}, "notes": ["Our DFT code projects the states on free atoms' orbitals, made orthogonal by Löwdin's method, and our own script averages over energy, so counts and shares are approximate.", "A shell's centre is the mean energy of the middle 80% of its filled states, over all its element's atoms, and its marks are the means around their 10% and 90% points. Its count includes its share of the bonds, so a formally empty shell has one too.", "Energies are from the Fermi level, and states are counted down to −12 eV, or −17 for Ba 5p, Ga 4s and Ga 4p. A shell may have gaps between its marks, so its centre is a mean and needn't be a level. Weight in a distant band can pull a mark far out, and the centre too.", "Densities of states are of both spins, and are converged to about 5%, except beside narrow peaks and in dips. Those at the Fermi level are averaged over about 0.1 eV, so beside a steep edge they take in its tail.", "The rest of the states lies in shells that aren't named, such as most elements' outer s, or in no orbital, as between the atoms. Most metals' empty p shells aren't projected on, so their neighbours' counts and shares take in part of that weight.", "The empty d shell of Ba is projected on for the shares, and not for the counts.", "The d shell of Ba is wide enough to take in part of the neighbours' states, so its weight at the Fermi level can be too high.", "These states are calculated without spin–orbit coupling, which would split Au 5d and Ba 5p."], "values": {"filled_shells": {"Ba 5p": {"electrons_per_atom": 6.0, "centre_eV": -13.77, "lower_mark_eV": -13.9, "upper_mark_eV": -13.2}, "Au 5d": {"electrons_per_atom": 9.7, "centre_eV": -4.56, "lower_mark_eV": -5.6, "upper_mark_eV": -3.2}, "Ga 4s": {"electrons_per_atom": 1.5, "centre_eV": -6.69, "lower_mark_eV": -8.6, "upper_mark_eV": -1.4}, "Ga 4p": {"electrons_per_atom": 2.6, "centre_eV": -3.18, "lower_mark_eV": -6.5, "upper_mark_eV": -0.4}}, "states_at_the_fermi_level_per_eV_per_atom": 0.41, "mean_states_per_eV_per_atom_in_ranges_from_the_fermi_level": {"−1.5 to 0 eV": 0.27, "−0.3 to 0 eV": 0.35, "0 to 0.3 eV": 0.46, "0 to 1.5 eV": 0.45}, "shares_at_the_fermi_level_percent": {"Ga 4p": 32, "Ba 5d": 23, "Au 5d": 10, "Ga 4s": 5, "the rest": 30}, "states_at_the_fermi_level_per_eV_per_atom_of_its_element": {"Ba 5d": 0.48, "Au 5d": 0.066, "Ga 4s": 0.1, "Ga 4p": 0.66}}, "structure": {"cell": {"a": 4.835, "c": 10.076}, "sites": [["Ba", "2a", 0, 0, 0], ["Au", "2a", 0, 0, 0.3968], ["Au", "4b", 0, 0.5, 0.2412], ["Ga", "2a", 0, 0, 0.6467]], "relaxed_in": "r²SCAN", "starting_structure": "a guess, made by putting other elements into another crystal's structure, and relaxing or resizing it with learned potentials"}, "ground_state": {"method": "r²SCAN", "program": "our DFT code", "energy_above_hull_meV_per_atom": 18, "magnetic_order": "none"}, "notes_on_the_results": {"notes": ["Within 1.5 eV of the Fermi level the density of states, per eV and atom and averaged over about 0.1 eV, is highest (0.57) at +0.65 eV. Within 1.5 eV of the Fermi level it is lowest (0.20) at −1.05 eV.", "The remaining notes are on the crystal's structure and ground state.", "The crystal lies 18 meV per atom above another structure of this formula, one from our own calculations in space group P4/nmm."]}, "run_times": {"this_property": ["Our DFT code, r²SCAN single point with density of states, 2 runs (5 atoms, 8×8×8 k-mesh, 15×15×15 k-mesh for the density of states): 53 to 61 s each on 4 vCPUs (AMD EPYC).", "Of these, the runs added for the analysis of the shells (methods run: r²SCAN) used 3.5 vCPU-minutes.", "Of these, the runs added for the analysis of the Fermi level (methods run: r²SCAN) used 4.1 vCPU-minutes.", "A calculation may also rest on runs that weren't added for it."]}}